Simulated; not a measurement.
{"formula": "YCmS3", "space_group": "Cmcm", "property": "orbital make-up of the electronic states", "method": {"name": "r²SCAN, with Löwdin's projections of the states", "program": "our DFT code", "known_error": "In our tests on 61 crystals, our DFT code and VASP agreed within 0.05 eV on a centre and 1 point on a share nine times in ten, but another choice of orbitals often changes a share by 10 to 60% of itself, and typically moves a centre by 0.1 eV, or by 0.3 for an early metal's d and 0.7 for a metal's p."}, "notes": ["Our DFT code projects the states on free atoms' orbitals, made orthogonal by Löwdin's method, and our own script averages over energy, so counts and shares are approximate.", "A shell's centre is the mean energy of the middle 80% of its filled states, over all its element's atoms, and its marks are the means around their 10% and 90% points. Its count includes its share of the bonds, so a formally empty shell has one too.", "In reality the 5f states of Cm are much changed by spin–orbit coupling and by correlation, which are left out, so their figures are only a rough guide.", "The shares of the highest filled and the lowest empty state are means over any states that are degenerate with them. Those within 0.3 eV can differ, since a flatter band nearby can outweigh that state.", "The rest of the states lies in shells that aren't named, such as most elements' outer s, or in no orbital, as between the atoms. Most metals' empty p shells aren't projected on, so their neighbours' counts and shares take in part of that weight.", "The d shells of Y and Cm are wide enough to take in part of the neighbours' states, so their weight in the filled states can be too high.", "The remaining notes are on the crystal's structure and ground state.", "Nearly all the compounds of Cm from which the hull is built are copies of like elements' compounds, so a missing competing phase is likelier than usual.", "The gap in r²SCAN is typically 20 to 30% too narrow, by our tests.", "r²SCAN can choose the wrong magnetic order, or give one to a crystal that really has none."], "structure": {"cell": {"a": 3.868, "b": 12.691, "c": 9.564}, "sites": [["Y", "4a", 0, 0, 0], ["Cm", "4c", 0, 0.2512, 0.25], ["S", "4c", 0, 0.9059, 0.25], ["S", "8f", 0, 0.3559, 0.5679]], "relaxed_in": "r²SCAN", "starting_structure": "a guess, made by putting other elements into another crystal's structure, with its cell estimated from like compounds, by learned potentials and a fit to DFT's volumes"}, "values": {"filled_shells": {"Y 4d": {"electrons_per_atom": 1.7, "centre_eV": null, "lower_mark_eV": null, "upper_mark_eV": -1.3}, "Cm 6d": {"electrons_per_atom": 1.8, "centre_eV": null, "lower_mark_eV": null, "upper_mark_eV": -1.3}, "Cm 5f": {"electrons_per_atom": 7.1, "centre_eV": -2.72, "lower_mark_eV": -3.1, "upper_mark_eV": -1.9}, "S 3p": {"electrons_per_atom": 4.7, "centre_eV": -2.23, "lower_mark_eV": -3.7, "upper_mark_eV": -0.9}}, "shares_within_0.3_eV_of_the_valence_band_top_percent": {"S 3p": 92, "Y 4d": 3, "Cm 5f": 2, "Cm 6d": 1, "the rest": 2}, "shares_within_0.3_eV_of_the_conduction_band_bottom_percent": {"Y 4d": 45, "Cm 6d": 35, "Cm 5f": 8, "S 3p": 7, "the rest": 5}, "shares_of_the_highest_filled_state_percent": {"S 3p": 96, "Cm 5f": 1, "Cm 6d": 1, "the rest": 2}, "shares_of_the_lowest_empty_state_percent": {"Y 4d": 47, "Cm 6d": 37, "S 3p": 6, "Cm 5f": 5, "the rest": 5}}, "ground_state": {"method": "r²SCAN", "program": "our DFT code", "energy_above_hull_meV_per_atom": 13, "magnetic_order": "antiferromagnetic"}, "notes_on_the_results": {"notes": ["Part of Y 4d lies far down, among the s bands, which pull its lower mark down to −11.9 eV, and can pull its centre too, which comes out at −3.57 eV, so neither is given as a value.", "Part of Cm 6d lies far down, among the s bands, which pull its lower mark down to −11.9 eV, and can pull its centre too, which comes out at −3.91 eV, so neither is given as a value.", "Energies are from the valence-band top, and states are counted down to −12 eV, or −17 for Y 4d, Cm 6d and S 3p. A shell may have gaps between its marks, so its centre is a mean and needn't be a level. Weight in a distant band can pull a mark far out, and the centre too."]}, "run_times": {"this_property": ["Our DFT code, r²SCAN single point with density of states (20 atoms, 48 k-points, 432-point k-mesh for the density of states, spin-polarised): 97 s on 16 vCPUs (Intel Xeon)."]}}